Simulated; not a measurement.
{"material": "P6₃/mmc Cr₂AlC(10-10) on Cmcm BaPdS₂(110)", "family": "metals on semiconductors and insulators", "design": {"substrate": "BaPdS2", "film": "Cr2AlC", "fit": 1}, "method": "One abrupt interface between two stoichiometric slabs in vacuum, at 0 K, with the film strained to the substrate. Indices are on the axes of each space group's standard setting. Each crystal was relaxed beforehand in r²SCAN+rVV10 in VASP. The learned potential PET-MAD ranked its faces and endings, and with D3 chose the arrangement, and but for magnetic metals and some other magnets set the film's thinning and inner displacements and each slab's far face, which DFT holds as they are. r²SCAN+rVV10 in our DFT code (PAW, 480 eV, dipole correction) relaxed up to 6 Å on each side of the interface, and the same atoms of each slab alone, for up to three pairs of endings. The values are those of the pair with the highest work of separation less the cost of its two cuts, which is the potential's less what the bare slabs gain in DFT. Band edges are those of the unstrained bulk crystals in HSE06, plus any spin–orbit shift from r²SCAN in VASP, lined up by the atoms' potentials in each slab's middle, and followed to the interface along any field there.", "check_against_measurements": {"summary": "The barriers were compared with published measurements on 249 pairs, whatever face was measured and with a pair's two barriers related by its measured gap, and were 0.45 eV off for electrons and 0.53 for holes (root mean square), with the largest misses on wide gaps. Their differences between two substrates under one metal beat predicting none, though for electrons only narrowly without the gaps of over 5 eV, but those between two metals on one substrate didn't: they were 0.44 eV off against 0.38, though 70% of those measured at 0.2 eV or more had the right sign. The works were compared with those of 62 pairs, mostly from liquid drops on ceramics or glass and then raised by 28% (the median by which the solid metals' calculated surface energies exceed their liquids' measured surface tensions), and were 0.76 J/m² too high on average, most of all on nitrides, SiC and diamond, and their differences were worse than predicting none (1.04 against 0.54 J/m²). The dipole is unchecked. Where two metals' barriers were calculated to differ by 0.65 eV or more, the measured difference was typically a third of that, so a ranking of metals is the calculation's, and may not hold in real contacts. The 25 electron barriers that were calculated at 0.6 eV or less, with 1.5 eV or more for holes, were 0.5 eV too low on average. About a fifth of the library was added after this comparison: most of its magnets, ordered alloys and semimetals, every crystal of over 24 atoms, and those with Pr, Nd or a noble gas. Eleven electron barriers with those metals, seven of them Cr's, were then 0.77 eV off, or 0.43 without Cr on BN, which was 2.2 eV too low. Three more were stopped unfinished.", "properties": {"electron barrier": {"bar": "missed, with an error in a change of substrate of 0.63 eV, against a bar of 0.40 and 1.31 for predicting no change", "least_change_taken_as_resolved": "0.65 eV"}, "hole barrier": {"bar": "missed, with an error in a change of substrate of 0.80 eV, against a bar of 0.40 and 1.71 for predicting no change", "least_change_taken_as_resolved": "0.8 eV"}}, "failed": {"a barrier's change between two metals on one substrate": "an error of 0.44 eV, against a bar of 0.40 and 0.38 for predicting no change", "work of separation": "an error in a change of 1.04 J/m², against a bar of 0.45 and 0.54 for predicting no change"}}, "known_limit": "Against measurements of liquid metals on crystals with a gap, this method's works of separation did worse than predicting no change. They are those of ideal, clean faces, and can be many times the measured ones, above all on diamond, SiC and nitrides.", "warnings": ["Cr₂AlC is taken to have no magnetic order, and so has no spin here, whether or not r²SCAN would give it a moment.", "Nothing tests how far the two crystals would react in time, or whether this interface could be grown. Other faces, endings or oxygen contents can give very different values."], "caution": "Some of these results are doubtful; see the notes after them.", "substrate": {"formula": "BaPdS2", "space_group": "Cmcm", "lattice_lengths_A": [6.777, 10.667, 5.605], "face": "(110)", "cells_in_the_ending": 1, "outer_planes_before_relaxing": "BaS, S at 1.2 Å, Pd₂ at 2.0 Å, S at 2.8 Å", "on_the_relaxed_bare_face": "each element's outermost atom lies at a depth of 0.0 Å for S, 0.2 Å for Ba and 1.9 Å for Pd", "hse06_gap_eV": 1.2, "r2scan_rvv10_gap_without_spin_orbit_coupling_eV": 0.33, "spin_orbit_coupling_included": true, "bare_ionisation_energy_eV": 4.14, "bare_electron_affinity_eV": 2.94}, "film": {"formula": "Cr2AlC", "space_group": "P6_3/mmc", "lattice_lengths_A": [2.824, 2.824, 12.603], "face": "(10-10)", "cells_in_the_ending": 1, "outer_planes_before_relaxing": "Al, Cr₂ at 0.8 Å, C₂ at 1.6 Å, Cr₂Al at 2.4 Å", "on_the_relaxed_bare_face": "each element's outermost atom lies at a depth of 0.0 Å for Al, 1.0 Å for Cr and 1.4 Å for C", "note": "The lattice lengths are the unstrained crystal's, and the bare levels the strained film's.", "bare_work_function_eV": 4.43}, "fit": "2 cells of Cr₂AlC(10-10) on 2 of BaPdS₂(110), with [1-210] along [001], in 70.8 Å² and 144 atoms; the film is strained by +0.3% and −0.8% in the plane and +0.9% along its normal", "values": {"electron_barrier_eV": -0.02, "hole_barrier_eV": 1.22, "work_of_separation_J_per_m2": 0.72, "shortest_distance_across_A": 2.31, "interface_dipole_eV": 1.52}, "standard_errors": {"electron_barrier_eV": 0.2, "hole_barrier_eV": 0.2, "interface_dipole_eV": 0.2}, "definitions": {"electron_barrier_eV": "The substrate's conduction edge less the Fermi level.", "hole_barrier_eV": "The Fermi level less the substrate's valence edge.", "work_of_separation_J_per_m2": "The energy to part the interface into two relaxed slabs, with the film still strained.", "shortest_distance_across_A": "The shortest distance between an atom of the substrate and one of the film.", "interface_dipole_eV": "How far joining raises the film's levels against the substrate's, from where a common vacuum level puts them.", "standard_errors": "Rough allowances for tied endings, a field in a slab, charge in r²SCAN's bands or a semimetal's gap on the k-mesh. They aren't statistical, and leave out the method's own error."}, "search": ["the learned potential PET-MAD, with D3's dispersion, relaxed 32 placings, and has a work of separation of 0.89 J/m² for this one", "BaPdS₂ ends, before relaxing and in one cell of its face, in BaS, S at 1.2 Å, Pd₂ at 2.0 Å, S at 2.8 Å", "Cr₂AlC ends, before relaxing and in one cell of its face, in Al, Cr₂ at 0.8 Å, C₂ at 1.6 Å, Cr₂Al at 2.4 Å"], "other_endings": [], "bonding": "shortest distance across 2.31 Å (Cr–S, the film's atom first); contacts within 1.17 times their covalent radii and 0.7 Å of both atoms' shortest: Cr–S 4.2 per nm² at 2.31–2.47 Å, Al–S 2.8 per nm² at 2.45 Å, C–Ba 2.8 per nm² at 3.27 Å, Cr–Ba 2.8 per nm² at 3.45–3.51 Å", "structure": {"cell_A": [[5.605, 0.0, 0.0], [0.0, 12.637, 0.0], [0.0, 0.0, 48.0]], "symbols": "Ba S S Pd Pd S S Ba Ba S S Pd Pd S S Ba Ba S S Pd Pd S S Ba Ba S S Pd Pd S S Ba Ba S S Pd Pd S S Ba Ba S S Pd Pd S S Ba Ba S S Pd Pd S S Ba Ba S S Pd Pd S S Ba Al Cr Cr C C Cr Cr Al Cr Cr Al C C Cr Cr Al Cr Cr Al C C Cr Cr Al Cr Cr Al C C Cr Cr Al Cr Cr Al C C Cr Cr Al Al Cr Cr C C Cr Cr Al Cr Cr Al C C Cr Cr Al Cr Cr Al C C Cr Cr Al Cr Cr Al C C Cr Cr Al Cr Cr Al C C Cr Cr Al", "substrate_atoms": 64, "positions_from_the_learned_potential_A": [[4.21, 1.13, 6.73], [4.2, 4.35, 6.52], [1.4, 6.27, 7.55], [2.8, 4.51, 8.4], [0.01, 4.5, 8.39], [4.21, 2.8, 9.27], [1.4, 4.59, 10.35], [1.4, 1.38, 10.45], [4.2, 4.12, 12.15], [4.2, 0.94, 12.24], [1.4, 2.68, 13.35], [2.8, 0.95, 14.15], [0.0, 0.95, 14.15], [4.2, 5.54, 14.96], [1.4, 0.96, 16.06], [1.4, 4.1, 16.15], [4.2, 0.49, 17.87], [4.2, 3.63, 17.96], [1.4, 5.36, 19.07], [2.8, 3.63, 19.87], [0.0, 3.63, 19.87], [4.2, 1.9, 20.68], [1.4, 3.64, 21.78], [1.4, 0.46, 21.87], [4.21, 3.17, 23.38], [4.21, 6.4, 24.12], [1.41, 1.97, 24.45], [2.82, 0.64, 25.84], [5.6, 0.64, 25.84], [4.21, 5.41, 27.24], [1.41, 1.38, 27.52], [1.4, 4.38, 26.18], [4.21, 7.45, 6.73], [4.2, 10.67, 6.52], [1.4, 12.59, 7.55], [2.8, 10.83, 8.4], [0.01, 10.82, 8.39], [4.21, 9.11, 9.27], [1.4, 10.91, 10.35], [1.4, 7.7, 10.45], [4.2, 10.44, 12.15], [4.2, 7.26, 12.24], [1.4, 9.0, 13.35], [2.8, 7.27, 14.15], [0.0, 7.27, 14.15], [4.2, 11.86, 14.96], [1.4, 7.27, 16.06], [1.4, 10.42, 16.15], [4.2, 6.81, 17.87], [4.2, 9.95, 17.96], [1.4, 11.68, 19.07], [2.8, 9.95, 19.87], [0.0, 9.95, 19.87], [4.2, 8.22, 20.68], [1.4, 9.96, 21.78], [1.4, 6.78, 21.87], [4.2, 9.53, 23.59], [4.21, 12.61, 23.92], [1.41, 8.78, 25.15], [2.84, 7.06, 26.16], [5.57, 7.06, 26.16], [4.21, 12.15, 27.41], [1.41, 7.06, 28.0], [1.4, 10.32, 27.87], [2.81, 9.14, 41.48], [4.21, 11.18, 40.58], [4.21, 7.1, 40.59], [2.81, 5.9, 40.14], [2.8, 12.39, 40.14], [4.21, 0.69, 39.18], [4.21, 4.96, 39.18], [4.21, 9.14, 39.13], [2.81, 11.26, 38.4], [2.8, 7.03, 38.4], [2.8, 2.83, 38.52], [4.21, 5.95, 37.58], [4.21, 12.34, 37.58], [0.0, 0.77, 36.75], [0.0, 4.88, 36.76], [0.0, 9.14, 36.75], [4.21, 11.23, 35.96], [4.21, 7.06, 35.96], [4.21, 2.82, 35.96], [2.8, 5.98, 35.16], [2.8, 12.3, 35.16], [4.21, 0.74, 34.35], [4.21, 4.91, 34.34], [4.21, 9.14, 34.32], [2.81, 11.21, 33.56], [2.81, 7.07, 33.55], [2.8, 2.82, 33.56], [4.21, 6.0, 32.72], [4.21, 12.28, 32.73], [0.01, 0.71, 31.9], [0.01, 4.93, 31.89], [5.6, 9.15, 31.81], [4.21, 11.24, 31.16], [4.21, 7.02, 31.15], [4.21, 2.81, 31.18], [2.83, 6.08, 30.23], [2.8, 12.15, 30.2], [4.21, 0.58, 29.49], [4.21, 4.96, 29.49], [2.8, 2.83, 28.91], [0.0, 9.14, 41.48], [1.4, 11.18, 40.58], [1.4, 7.1, 40.59], [0.0, 5.9, 40.14], [0.0, 12.39, 40.14], [1.4, 0.69, 39.18], [1.4, 4.96, 39.18], [1.4, 9.14, 39.13], [0.01, 11.26, 38.4], [0.0, 7.03, 38.4], [0.0, 2.83, 38.52], [1.4, 5.95, 37.58], [1.4, 12.34, 37.58], [2.81, 0.77, 36.75], [2.81, 4.88, 36.76], [2.8, 9.14, 36.75], [1.41, 11.23, 35.96], [1.4, 7.06, 35.96], [1.4, 2.82, 35.96], [0.0, 5.98, 35.16], [0.0, 12.3, 35.16], [1.4, 0.74, 34.35], [1.4, 4.92, 34.34], [1.4, 9.14, 34.32], [0.0, 11.21, 33.56], [0.0, 7.07, 33.55], [0.0, 2.82, 33.56], [1.4, 6.01, 32.72], [1.4, 12.29, 32.74], [2.8, 0.71, 31.9], [2.8, 4.93, 31.89], [2.81, 9.15, 31.81], [1.41, 11.24, 31.2], [1.4, 7.06, 31.15], [1.4, 2.83, 31.2], [5.58, 6.09, 30.23], [0.01, 12.16, 30.2], [1.41, 0.74, 29.74], [1.4, 4.99, 29.62], [0.01, 2.83, 28.91]], "relaxed_positions_A": [[4.21, 1.13, 6.73], [4.2, 4.35, 6.52], [1.4, 6.27, 7.55], [2.8, 4.51, 8.4], [0.01, 4.5, 8.39], [4.21, 2.8, 9.27], [1.4, 4.59, 10.35], [1.4, 1.38, 10.45], [4.2, 4.12, 12.15], [4.2, 0.94, 12.24], [1.4, 2.68, 13.35], [2.8, 0.95, 14.15], [0.0, 0.95, 14.15], [4.2, 5.54, 14.96], [1.4, 0.96, 16.06], [1.4, 4.1, 16.15], [4.2, 0.49, 17.87], [4.2, 3.63, 17.96], [1.4, 5.36, 19.07], [2.8, 3.63, 19.87], [0.0, 3.63, 19.87], [4.2, 1.9, 20.68], [1.4, 3.64, 21.78], [1.4, 0.46, 21.87], [4.21, 3.19, 23.41], [4.21, 6.42, 24.1], [1.41, 2.03, 24.46], [2.82, 0.64, 25.8], [5.59, 0.64, 25.8], [4.21, 5.51, 27.2], [1.41, 1.31, 27.52], [1.4, 4.4, 26.29], [4.21, 7.45, 6.73], [4.2, 10.67, 6.52], [1.4, 12.59, 7.55], [2.8, 10.83, 8.4], [0.01, 10.82, 8.39], [4.21, 9.11, 9.27], [1.4, 10.91, 10.35], [1.4, 7.7, 10.45], [4.2, 10.44, 12.15], [4.2, 7.26, 12.24], [1.4, 9.0, 13.35], [2.8, 7.27, 14.15], [0.0, 7.27, 14.15], [4.2, 11.86, 14.96], [1.4, 7.27, 16.06], [1.4, 10.42, 16.15], [4.2, 6.81, 17.87], [4.2, 9.95, 17.96], [1.4, 11.68, 19.07], [2.8, 9.95, 19.87], [0.0, 9.95, 19.87], [4.2, 8.22, 20.68], [1.4, 9.96, 21.78], [1.4, 6.78, 21.87], [4.2, 9.56, 23.6], [4.21, 12.65, 23.9], [1.4, 8.75, 25.05], [2.84, 7.13, 26.11], [5.58, 7.13, 26.11], [4.21, 12.1, 27.34], [1.4, 7.22, 27.92], [1.41, 10.43, 27.77], [2.81, 9.09, 41.53], [4.21, 11.13, 40.63], [4.21, 7.05, 40.63], [2.81, 5.85, 40.18], [2.8, 12.34, 40.18], [4.21, 0.64, 39.23], [4.21, 4.91, 39.23], [4.21, 9.09, 39.17], [2.81, 11.21, 38.44], [2.81, 6.98, 38.45], [2.81, 2.78, 38.57], [4.21, 5.9, 37.63], [4.21, 12.29, 37.63], [0.0, 0.72, 36.8], [0.0, 4.84, 36.8], [0.0, 9.09, 36.8], [4.21, 11.18, 36.01], [4.21, 7.01, 36.01], [4.21, 2.77, 36.01], [2.8, 5.93, 35.21], [2.81, 12.25, 35.21], [4.21, 0.68, 34.38], [4.21, 4.87, 34.37], [4.21, 9.09, 34.34], [2.81, 11.17, 33.6], [2.81, 7.01, 33.59], [2.81, 2.78, 33.58], [4.21, 5.96, 32.74], [4.21, 12.22, 32.75], [0.0, 0.66, 31.95], [0.01, 4.88, 31.91], [5.6, 9.08, 31.79], [4.21, 11.19, 31.17], [4.21, 6.95, 31.15], [4.21, 2.76, 31.18], [2.83, 6.01, 30.21], [2.8, 12.11, 30.2], [4.21, 0.55, 29.55], [4.21, 4.92, 29.44], [2.8, 2.77, 28.9], [0.0, 9.09, 41.53], [1.4, 11.13, 40.63], [1.41, 7.05, 40.63], [0.0, 5.85, 40.18], [0.0, 12.34, 40.18], [1.41, 0.64, 39.23], [1.41, 4.91, 39.23], [1.41, 9.09, 39.17], [0.01, 11.21, 38.44], [0.0, 6.98, 38.45], [0.0, 2.78, 38.57], [1.4, 5.9, 37.63], [1.41, 12.29, 37.63], [2.81, 0.72, 36.8], [2.81, 4.84, 36.8], [2.81, 9.09, 36.8], [1.41, 11.18, 36.01], [1.4, 7.01, 36.01], [1.4, 2.77, 36.01], [0.0, 5.93, 35.21], [0.0, 12.25, 35.21], [1.4, 0.68, 34.38], [1.4, 4.87, 34.37], [1.4, 9.09, 34.34], [-0.0, 11.17, 33.6], [-0.0, 7.01, 33.59], [-0.0, 2.78, 33.58], [1.4, 5.97, 32.75], [1.4, 12.22, 32.76], [2.81, 0.66, 31.95], [2.79, 4.88, 31.91], [2.81, 9.08, 31.79], [1.4, 11.21, 31.19], [1.4, 6.98, 31.13], [1.4, 2.76, 31.23], [5.58, 6.01, 30.21], [0.01, 12.11, 30.2], [1.4, 0.7, 29.75], [1.4, 4.87, 29.71], [0.0, 2.77, 28.9]], "largest_force_eV_per_A": 0.057}, "notes_on_the_results": {"warnings": ["The Fermi level has reached r²SCAN's own conduction band, whose carriers hold it back, so the barriers are less sure. The edges are read just behind the relaxed atoms.", "A negative barrier's size isn't reliable, since the edges were corrected after the charge had settled, and the k-mesh misses the band's extremum. It means that there is little or no barrier, and that the other is about the gap.", "The joined cell has rearranged, moving an atom of Ba in BaPdS₂ by 1.8 Å, and another search could end elsewhere."]}, "run_times": ["structure search with the learned potential PET-MAD and D3 (144 atoms): 275 s on 16 vCPUs (AMD EPYC).", "r²SCAN+rVV10 potentials and edges of a bulk crystal in our DFT code (8 atoms): 9 s on 16 vCPUs (Intel Xeon).", "HSE06 band edges of a bulk crystal in our DFT code (8 atoms): 12 s on 16 vCPUs (AMD EPYC).", "r²SCAN+rVV10 relaxation of a slab in our DFT code, 3 runs (64 to 144 atoms): 118 to 962 s each on 16 vCPUs (Intel Xeon).", "r²SCAN+rVV10 single point of a slab in our DFT code, 3 runs (64 to 144 atoms): 86 to 1,663 s each on 16 vCPUs (Intel Xeon)."]}